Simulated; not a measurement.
{"property": "cleavage", "host": "WSe2", "host_structure": "2H", "plane": "(0 0 0 1)", "series": ["The cleavage of 2H-WSe2", "The cleavage of 2H crystals on (0 0 0 1)"], "definition": "The work of separation is the energy to part the crystal at a cut, per unit area, and so is the sum of the two new faces' energies. The rigid one moves the two sides apart with no atom relaxed, and the traction is its slope with the opening. The cut is the one with the lowest relaxed work that was found in the plane's own cell, and the lowest work also counts any wider cell that was searched. Griffith's toughness is the stress intensity at which a sharp mode-I crack on this plane releases the lowest work, by anisotropic elasticity in plane strain. It is given as a range over the directions of the crack's front. It leaves out lattice trapping and plastic flow, so a ductile metal's real toughness is far higher. The z axis is the plane's normal, so a slab's upper face is (0 0 0 1).", "method": "r²SCAN+rVV10 in VASP 6.6.1 (a patched build), on 12 atoms that are 26.3 Å thick, in a cell of 3.30 × 3.30 Å at 60°, with about 12.5 Å of vacuum once they're apart. The learned potential PET-MAD ranked 2 cuts of the plane's own cell, and searched the lowest for other forms, in 36 relaxations from shakes and bursts of heat. It searched 1 doubled cell and the 2×2 one likewise, for reconstructions and stepped cuts, in 2462 more. r²SCAN+rVV10 then relaxed the starts that are listed, and every value and structure here is DFT's. No atom was added or removed, and a reconstruction of a longer period would be missed. Proposed forms in which a layer peels off were left out, since in a metastable crystal they begin another phase. So were clean faces on which the search's heat or hard shakes had put an atom on another element's site, or sunk one metal below another, which takes diffusion. The slab's middle, with 4 of its atoms, was held as in the crystal. The rest was relaxed on 48 k-points, and the energy is on 121 k-points, with Gaussian smearing of 0.1 eV and, where its faces differ, a dipole correction. A relaxation had that only if the slab has a gap and its two vacuum levels differ by over 1 eV. The closed cell has the same points in the plane, and its cut was opened by lengthening its third vector, with fewer points along that as it opens. All values are from plane waves to 600 eV and the PAW datasets W_sv_GW and Se_GW (but Se_sv_GW in rev-vdW-DF2 and Se_sv_GW in optB88-vdW). Stresses were corrected for the basis's Pulay stress. The clean cells were run without spin. rev-vdW-DF2 and optB88-vdW repeated the key energies, and the traction at r²SCAN+rVV10's peak, as single points on its structures, strained to their own lattices. The other functionals had the starting moments of r²SCAN+rVV10's magnetic states, and tried no others. Bader's charges are from critic2. Neighbours are listed out to 3.09 Å, or to 1.22 times the nearest one's distance if that is more, and gaps are those on the k-mesh. There is no spin–orbit coupling, zero-point motion or temperature.", "known_errors": "On the cases calculated so far, the main method missed its check against published measurements, most of them taken from abstracts or at second hand: Griffith's toughness was off by 31% (0.18 MPa√m) at the median of 37 measured planes of brittle crystals, and too low in 25, and the order was right in 92% of the pairs whose measurements differ by over 30%. The plane of lowest toughness was one that is seen to cleave most readily in 36 of 47 crystals. In a sample of planes, a finer k-mesh or a thicker slab moved the work by under 1%, but by 3% where a face reconstructs deeply. Single points in a second code, our DFT code, on the same structures gave most works within 2%, and all within about 4%. With dispersion a slab still attracts its images: twice the vacuum raised such functionals' works by up to 0.013 J/m², which is 3% of a layered crystal's. A harder search of the wider cells was then added wherever a wider form competes, except in metallic elements, but such a plane may have a still lower one. The traction is that of the cut of the lowest rigid work, and on the learned potential another cut's peak is over 10% lower in 4% of planes. ", "rigid_work_of_separation_J_per_m2": {"r2SCAN+rVV10": 0.374, "rev-vdW-DF2": 0.316, "optB88-vdW": 0.363}, "relaxed_work_of_separation_J_per_m2": {"r2SCAN+rVV10": 0.374, "rev-vdW-DF2": 0.316, "optB88-vdW": 0.363}, "agreement_on_the_lowest_work": "The methods span 0.058 J/m², or 17% of their mean size.", "peak_traction_GPa": {"r2SCAN+rVV10": 1.72, "rev-vdW-DF2": 1.52, "optB88-vdW": 1.6}, "agreement_on_the_traction": "The methods span 0.2 GPa, or 12% of their mean size.", "opening_at_the_peak_r2SCAN+rVV10_ang": 0.7, "Griffith_toughness_r2SCAN+rVV10_MPa_sqrt_m": [0.135, 0.135], "stiffness_along_the_normal_r2SCAN+rVV10_GPa": 48, "cut": {"bonds_broken_in_the_cell": "none", "outermost_atoms": "1 Se on both faces", "gap_between_its_atomic_planes_ang": 3.25}, "perfect_crystal_r2SCAN+rVV10": {"space_group": "P6_3/mmc (194)", "conventional_cell_to_which_the_indices_refer": {"a_ang": 3.301, "c_ang": 13.171, "gamma": 120.0}, "gap_eV": 1.13, "atoms": [{"element": "Se", "neighbours_ang": "3 W at 2.531", "bader_charge_e": -0.57}, {"element": "W", "neighbours_ang": "6 Se at 2.531", "bader_charge_e": 1.14}]}, "rigid_opening_r2SCAN+rVV10": {"columns": ["opening_ang", "energy_J_per_m2", "traction_GPa", "gap_eV"], "rows": ["0 | 0.0 | 0.0 | 1.12", "0.15 | 0.007 | 0.86 | 1.15", "0.3 | 0.024 | 1.36 | 1.16", "0.45 | 0.047 | 1.62 | 1.18", "0.6 | 0.072 | 1.71 | 1.19", "0.7 | 0.089 | 1.72 | 1.19", "0.8 | 0.106 | 1.71 | 1.2", "1.05 | 0.146 | 1.54 | 1.21", "1.4 | 0.194 | 1.25 | 1.22", "1.9 | 0.246 | 0.86 | 1.23", "2.6 | 0.291 | 0.5 | 1.24", "3.6 | 0.327 | 0.26 | 1.25", "apart | 0.374 | – | 1.25"]}, "starts_on_the_coarser_mesh_r2SCAN+rVV10": [{"start": "the rigid cut", "work_J_per_m2": 0.37, "ended": "as the one given"}, {"start": "the potential's lowest", "work_J_per_m2": 0.45}, {"start": "a shake of the best", "work_J_per_m2": 0.37}, {"start": "the potential's lowest", "cells": 2, "work_J_per_m2": 0.45}], "relaxed_slab_r2SCAN+rVV10": {"slab_gap_eV": 1.25, "ionisation_energy_of_the_highest_filled_level_which_may_be_a_surface_state_eV": 5.09, "outermost_atoms_of_either_face": [{"element": "Se", "depth_ang": 0.0, "moved_outwards_ang": 0.0, "moved_sideways_ang": 0.0, "neighbours_ang": "3 W at 2.530", "bader_charge_e": -0.57}, {"element": "W", "depth_ang": 1.66, "moved_outwards_ang": 0.0, "moved_sideways_ang": 0.0, "neighbours_ang": "6 Se at 2.531", "bader_charge_e": 1.14}], "structure": {"cell_ang": [[3.301, 0.0, 0.0], [1.651, 2.859, 0.0], [0.0, 0.0, 35.6]], "atoms_ang": ["Se -1.651 0.953 6.247", "W -1.651 -0.953 7.912", "Se -1.651 0.953 9.578", "Se -1.651 -0.953 12.835", "W -1.651 0.953 14.501", "Se -1.651 -0.953 16.167", "Se -1.651 0.953 19.421", "W -1.651 -0.953 21.087", "Se -1.651 0.953 22.753", "Se -1.651 -0.953 26.010", "W -1.651 0.953 27.676", "Se -1.651 -0.953 29.341"]}}, "run_times": ["r²SCAN+rVV10 relaxation of the crystal, in VASP (6 atoms): 1,107 s on 16 vCPUs (AMD EPYC).", "a search of cuts and their faces on the learned potential PET-MAD (12 atoms): 308 s on 16 vCPUs (Intel Xeon).", "r²SCAN+rVV10 relaxation of a slab, in VASP, 4 runs (12 to 24 atoms): 161 to 1,043 s each on 16 vCPUs (AMD EPYC, Intel Xeon).", "r²SCAN+rVV10 relaxation of a slab, from a shake, in VASP (12 atoms): 540 s on 16 vCPUs (AMD EPYC).", "r²SCAN+rVV10 single point of the closed cell, in VASP (12 atoms): 237 s on 16 vCPUs (AMD EPYC).", "r²SCAN+rVV10 single point of a slab, in VASP, 2 runs (12 atoms): 178 to 179 s each on 16 vCPUs (Intel Xeon).", "r²SCAN+rVV10 single point of a partly opened cut, in VASP, 11 runs (12 atoms): 87 to 144 s each on 16 vCPUs (AMD EPYC, Intel Xeon).", "rev-vdW-DF2 relaxation of the crystal, in VASP (6 atoms): 1,249 s on 16 vCPUs (AMD EPYC).", "rev-vdW-DF2 single point of the closed cell, in VASP (12 atoms): 662 s on 16 vCPUs (AMD EPYC).", "rev-vdW-DF2 single point of a slab, in VASP, 2 runs (12 atoms): 350 to 405 s each on 16 vCPUs (AMD EPYC).", "rev-vdW-DF2 single point of a partly opened cut, in VASP (12 atoms): 402 s on 16 vCPUs (Intel Xeon).", "optB88-vdW relaxation of the crystal, in VASP (6 atoms): 1,380 s on 16 vCPUs (Intel Xeon).", "optB88-vdW single point of the closed cell, in VASP (12 atoms): 449 s on 16 vCPUs (AMD EPYC).", "optB88-vdW single point of a slab, in VASP, 2 runs (12 atoms): 430 to 532 s each on 16 vCPUs (AMD EPYC).", "optB88-vdW single point of a partly opened cut, in VASP (12 atoms): 270 s on 16 vCPUs (AMD EPYC).", "a search of faces in a wider cell on the learned potential PET-MAD, 4 runs (24 to 48 atoms): 459 to 6,991 s each on 16 vCPUs (AMD EPYC, Intel Xeon).", "r²SCAN+rVV10 phonons and stiffness of the unstrained crystal, in VASP (24 atoms): 2,161 s on 32 vCPUs (AMD EPYC)."]}